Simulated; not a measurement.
{"formula": "Nb6BiSb", "space_group": "Pm-3", "property": "plasma frequency and Fermi velocity", "method": {"name": "r²SCAN", "program": "The DFT code and BoltzTraP2 26.3.1", "known_error": "In our tests on 28 metals, its plasma frequencies missed the measured ones by 13% in the median and were mostly too high, most of all in the magnets Fe and FeSn, at 1.7 and 2.6 times the measured."}, "notes": ["BoltzTraP2 interpolated the bands from 3605 irreducible k-points. The sums over the Fermi surface are at 300 K, without spin–orbit coupling. The plasma frequency is Drude's, unscreened. All electrons are taken to have one mean free path λ, which isn't calculated. Correlations that make electrons heavier are left out."], "structure": {"cell": {"a": 5.317}, "sites": [["Nb", "6f", 0.2529, 0, 0.5], ["Bi", "1a", 0, 0, 0], ["Sb", "1b", 0.5, 0.5, 0.5]], "relaxed_in": "r²SCAN", "starting_structure": "a guess, made by putting other elements into another crystal's structure, and relaxing or resizing it with learned potentials"}, "values": {"plasma_frequency_eV": 2.21, "rms_fermi_velocity_1e5_m_per_s": 3.31, "resistivity_times_mean_free_path_1e-16_ohm_m2": 35.6}, "ground_state": {"method": "r²SCAN", "program": "dft", "energy_above_hull_meV_per_atom": 3, "magnetic_order": "none"}, "notes_on_the_results": {"notes": ["On their own k-mesh, these sums have 0.32 states per eV and atom at the Fermi level."]}, "run_times": {"this_property": ["r²SCAN single point with band energies, 2 runs (8 atoms, 432 k-points): 12 s (bands at 35 k-points) and 15 s (bands at 88 k-points) on 4 vCPUs (AMD EPYC).", "r²SCAN single point with band energies, 11 runs (8 atoms, 432 k-points): from 9 s (bands at 195 k-points) to 26 s (bands at 1,325 k-points) on 16 vCPUs (AMD EPYC), summing to 2.8 min.", "BoltzTraP2, band interpolation and Boltzmann transport, 5 runs (8 atoms, 10 bands): from 3 s (35 irreducible k-points) to 20 s (1,325 irreducible k-points) on 4 vCPUs (AMD EPYC), summing to 38 s.", "BoltzTraP2, band interpolation and Boltzmann transport (8 atoms, 10 bands, 3,605 irreducible k-points): 82 s on 32 vCPUs (AMD EPYC).", "Together these used 93 vCPU-minutes."]}}